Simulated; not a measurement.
{"formula": "Ti2MoSn", "space_group": "Cmcm", "property": "orbital make-up of the electronic states", "method": {"name": "r²SCAN, with Löwdin's projections of the states", "program": "our DFT code", "known_error": "In our tests on 61 crystals, our DFT code and VASP agreed within 0.05 eV on a centre and 1 point on a share nine times in ten, but another choice of orbitals often changes a share by 10 to 60% of itself, and typically moves a centre by 0.1 eV, or by 0.3 for an early metal's d and 0.7 for a metal's p."}, "notes": ["Our DFT code projects the states on free atoms' orbitals, made orthogonal by Löwdin's method, and our own script averages over energy, so counts and shares are approximate.", "A shell's centre is the mean energy of the middle 80% of its filled states, over all its element's atoms, and its marks are the means around their 10% and 90% points. Its count includes its share of the bonds, so a formally empty shell has one too.", "Energies are from the Fermi level, and states are counted down to −17 eV. A shell may have gaps between its marks, so its centre is a mean and needn't be a level. Weight in a distant band can pull a mark far out, and the centre too.", "Densities of states are of both spins, and are converged to about 5%, except beside narrow peaks and in dips. Those at the Fermi level are averaged over about 0.1 eV, so beside a steep edge they take in its tail.", "The rest of the states lies in shells that aren't named, such as most elements' outer s, or in no orbital, as between the atoms. Most metals' empty p shells aren't projected on, so their neighbours' counts and shares take in part of that weight.", "These states are calculated without spin–orbit coupling, which would split Sn 5p."], "structure": {"cell": {"a": 6.262, "b": 9.515, "c": 4.601}, "sites": [["Ti", "8g", 0.2408, 0.1065, 0.25], ["Mo", "4c", 0, 0.8702, 0.25], ["Sn", "4c", 0, 0.3497, 0.25]], "relaxed_in": "r²SCAN", "starting_structure": "a guess, made by putting other elements into another crystal's structure, and relaxing or resizing it with learned potentials"}, "values": {"filled_shells": {"Ti 3d": {"electrons_per_atom": 2.9, "centre_eV": -1.7, "lower_mark_eV": -3.9, "upper_mark_eV": -0.4}, "Mo 4d": {"electrons_per_atom": 5.5, "centre_eV": -1.91, "lower_mark_eV": -3.7, "upper_mark_eV": -0.8}, "Sn 5s": {"electrons_per_atom": 1.3, "centre_eV": -8.43, "lower_mark_eV": -9.5, "upper_mark_eV": -5.4}, "Sn 5p": {"electrons_per_atom": 3.1, "centre_eV": -3.29, "lower_mark_eV": -5.0, "upper_mark_eV": -1.3}}, "states_at_the_fermi_level_per_eV_per_atom": 0.34, "mean_states_per_eV_per_atom_in_ranges_from_the_fermi_level": {"−1.5 to 0 eV": 0.88, "−0.3 to 0 eV": 0.52, "0 to 0.3 eV": 0.35, "0 to 1.5 eV": 0.82}, "shares_at_the_fermi_level_percent": {"Ti 3d": 76, "Mo 4d": 14, "Sn 5p": 3, "the rest": 7}, "states_at_the_fermi_level_per_eV_per_atom_of_its_element": {"Ti 3d": 0.51, "Mo 4d": 0.19, "Sn 5s": 0.006, "Sn 5p": 0.041}}, "ground_state": {"method": "r²SCAN", "program": "our DFT code", "energy_above_hull_meV_per_atom": 0, "magnetic_order": "none"}, "notes_on_the_results": {"notes": ["Within 1.5 eV of the Fermi level the density of states, per eV and atom and averaged over about 0.1 eV, is highest (1.65) at the lower end of that range. Within 1.5 eV of the Fermi level it is lowest (0.30) at +0.05 eV.", "The remaining notes are on the crystal's structure and ground state.", "An estimate puts this formula's other structure higher. It rests on a stored DFT result in ABINIT's r²SCAN, shifted by a fit to the scale of our DFT code's r²SCAN. Only the shift depends on a structure that a learned potential relaxed."]}, "run_times": {"this_property": ["Our DFT code, r²SCAN single point with density of states (8 atoms, 392 k-points, 2,366-point k-mesh for the density of states): 20 s on 16 vCPUs (AMD EPYC)."]}}